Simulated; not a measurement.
{"formula": "TiMo15", "space_group": "Cmmm", "property": "plasma frequency and Fermi velocity", "method": {"name": "r²SCAN", "program": "The DFT code and BoltzTraP2 26.3.1", "known_error": "In our tests on 28 metals, its plasma frequencies missed the measured ones by 13% in the median and were mostly too high, most of all in the magnets Fe and FeSn, at 1.7 and 2.6 times the measured."}, "notes": ["BoltzTraP2 interpolated the bands from 2496 irreducible k-points. The sums over the Fermi surface are at 300 K, without spin–orbit coupling. The plasma frequency is Drude's, unscreened. All electrons are taken to have one mean free path λ, which isn't calculated. Correlations that make electrons heavier are left out."], "structure": {"cell": {"a": 6.297, "b": 8.909, "c": 8.909}, "sites": [["Ti", "2a", 0, 0, 0], ["Mo", "2b", 0.5, 0, 0], ["Mo", "2c", 0.5, 0, 0.5], ["Mo", "2d", 0, 0, 0.5], ["Mo", "4e", 0.25, 0.25, 0], ["Mo", "4f", 0.25, 0.25, 0.5], ["Mo", "8n", 0, 0.2488, 0.2493], ["Mo", "8o", 0.2506, 0, 0.2516]], "relaxed_in": "r²SCAN", "starting_structure": "a guess, made by putting other elements into another crystal's structure, and relaxing or resizing it with learned potentials"}, "values": {"plasma_frequency_eV": 7.3, "rms_fermi_velocity_1e5_m_per_s": 7.95, "resistivity_times_mean_free_path_1e-16_ohm_m2": 7.8, "lowest_plasma_frequency_eV": 6.96, "highest_plasma_frequency_eV": 7.49, "resistivity_times_mean_free_path_along_best_axis_1e-16_ohm_m2": 7.44, "resistivity_times_mean_free_path_along_worst_axis_1e-16_ohm_m2": 8.42}, "ground_state": {"method": "r²SCAN", "program": "dft", "energy_above_hull_meV_per_atom": 0, "magnetic_order": "none"}, "notes_on_the_results": {"notes": ["The plasma frequency is 7.49 eV along a, 7.43 along b and 6.96 along c, with a root mean square of 7.30. On their own k-mesh, these sums have 0.50 states per eV and atom at the Fermi level.", "The resistivity times λ is 7.44 × 10⁻¹⁶ Ω m² along a, 7.60 along b and 8.42 along c, with a harmonic mean of 7.80."]}, "run_times": {"this_property": ["r²SCAN single point with band energies, 13 runs (16 atoms, 245 k-points): from 10 s (bands at 64 k-points) to 44 s (bands at 320 k-points) on 16 vCPUs (AMD EPYC), summing to 7.2 min.", "BoltzTraP2, band interpolation and Boltzmann transport, 5 runs (16 atoms): from 12 s (20 bands, 64 irreducible k-points) to 56 s (22 bands, 2,496 irreducible k-points) on 4 vCPUs (AMD EPYC), summing to 2.0 min.", "Together these used 2.1 vCPU-hours."]}}